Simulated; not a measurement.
{"series": "Adsorption of the hydrogen halides on β-Si₃N₄(10-10) with 4.5 NH₂ and 4.5 NH per nm²", "what_changes": "the halogen", "about": "These values are gathered from the members' own records, and the series may have further members that aren't given here. A pair of members is compared in the methods that have both. The methods disagree on it if two put it in opposite orders, each by more than any stated margin, and it's otherwise too close to tell if one is within that margin. Signs are counted likewise. A percentage is null where the mean size is within the margin. Agreement between methods doesn't show that they're right.", "quantities": [{"quantity": "adsorption energy, in eV", "methods_and_checks": ["Plane-wave PAW DFT, with one adsorbate in a periodic slab's cell. A learned potential proposed the poses, r²SCAN+rVV10 relaxed the best, and the other functionals took its lowest structure, which they relaxed again on metals and left as it was elsewhere, so another form may be lower in them. Each value is for the lowest structure found in which the adsorbate stays whole, counted from the clean slab and the free adsorbate, and is negative for binding. A member that reacted in every start, or in effect in its lowest structure, is missing. Reactions weren't searched for and no barrier was calculated, so a member with no remark on a lower product may be only metastable too. Members can also differ in their cell, as each one's coverage shows, and unlike surfaces in their slab's thickness and in how fully they're ended."], "members": [{"member": "HF", "note": "0.8 per nm²; hydrogen-bonded; its class is unchecked against measurements", "r²SCAN+rVV10": -0.87, "rev-vdW-DF2": -0.83, "RPBE-D3": -0.76, "HSE06-D3": -0.79, "ωB97M-V": -0.73}, {"member": "HCl", "note": "0.8 per nm²; no bond to the surface; the search also met a lower product of a reaction, at -1.52 eV in r²SCAN+rVV10; its class is unchecked against measurements", "r²SCAN+rVV10": -0.21, "rev-vdW-DF2": -0.21, "RPBE-D3": -0.22, "HSE06-D3": -0.25, "ωB97M-V": -0.22}, {"member": "HBr", "note": "0.8 per nm²; no bond to the surface; the search also met a lower product of a reaction, at -1.77 eV in r²SCAN+rVV10; its class is unchecked against measurements", "r²SCAN+rVV10": -0.27, "rev-vdW-DF2": -0.27, "RPBE-D3": -0.3, "HSE06-D3": -0.35, "ωB97M-V": -0.28}], "agreement": {"margin": 0.05, "all methods": {"on_each_member's_sign": {"agree": 3, "disagree": 0}, "on_each_pair's_order": {"agree": 3, "disagree": 0}}, "rev-vdW-DF2 against r²SCAN+rVV10": {"on_each_member's_sign": {"agree": 3, "disagree": 0}, "on_each_pair's_order": {"agree": 3, "disagree": 0}, "mean_difference": 0.0133, "mean_absolute_difference_as_percent_of_the_mean_size": 3.0, "mean_absolute_difference_in_changes_between_members_as_percent_of_their_mean_size": 6.1}, "RPBE-D3 against r²SCAN+rVV10": {"on_each_member's_sign": {"agree": 3, "disagree": 0}, "on_each_pair's_order": {"agree": 3, "disagree": 0}, "mean_difference": 0.0233, "mean_absolute_difference_as_percent_of_the_mean_size": 11.1, "mean_absolute_difference_in_changes_between_members_as_percent_of_their_mean_size": 21.2}, "HSE06-D3 against r²SCAN+rVV10": {"on_each_member's_sign": {"agree": 3, "disagree": 0}, "on_each_pair's_order": {"agree": 3, "disagree": 0}, "mean_difference": -0.0133, "mean_absolute_difference_as_percent_of_the_mean_size": 14.8, "mean_absolute_difference_in_changes_between_members_as_percent_of_their_mean_size": 24.2}, "ωB97M-V against r²SCAN+rVV10": {"on_each_member's_sign": {"agree": 3, "disagree": 0}, "on_each_pair's_order": {"agree": 3, "disagree": 0}, "mean_difference": 0.04, "mean_absolute_difference_as_percent_of_the_mean_size": 11.9, "mean_absolute_difference_in_changes_between_members_as_percent_of_their_mean_size": 22.7}}}]}